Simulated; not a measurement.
{"formula": "La5Ir2Cu", "space_group": "I4/mcm", "property": "orbital make-up of the electronic states", "method": {"name": "r²SCAN, with Löwdin's projections of the states", "program": "our DFT code", "known_error": "In our tests on 61 crystals, our DFT code and VASP agreed within 0.05 eV on a centre and 1 point on a share nine times in ten, but another choice of orbitals often changes a share by 10 to 60% of itself, and typically moves a centre by 0.1 eV, or by 0.3 for an early metal's d and 0.7 for a metal's p."}, "notes": ["Our DFT code projects the states on free atoms' orbitals, made orthogonal by Löwdin's method, and our own script averages over energy, so counts and shares are approximate.", "A shell's centre is the mean energy of the middle 80% of its filled states, over all its element's atoms, and its marks are the means around their 10% and 90% points. Its count includes its share of the bonds, so a formally empty shell has one too.", "Energies are from the Fermi level, and states are counted down to −12 eV, or −17 for La 5d. A shell may have gaps between its marks, so its centre is a mean and needn't be a level. Weight in a distant band can pull a mark far out, and the centre too.", "Densities of states are of both spins, and are converged to about 5%, except beside narrow peaks and in dips. Those at the Fermi level are averaged over about 0.1 eV, so beside a steep edge they take in its tail.", "The rest of the states lies in shells that aren't named, such as most elements' outer s, or in no orbital, as between the atoms. Most metals' empty p shells aren't projected on, so their neighbours' counts and shares take in part of that weight.", "The d shell of La is wide enough to take in part of the neighbours' states, so its weight in the filled states and at the Fermi level can be too high.", "The f shell of La is empty in the free atom, so its count is mixed in from other states, and its weight in the filled states and at the Fermi level depends much on the projection.", "These states are calculated without spin–orbit coupling, which would split Ir 5d."], "caution": "The crystal's structure or ground state is in some doubt; see the notes after the results.", "structure": {"cell": {"a": 8.019, "c": 13.851}, "sites": [["La", "4c", 0, 0, 0], ["La", "16l", 0.1637, 0.6637, 0.1353], ["Ir", "8h", 0.3637, 0.8637, 0], ["Cu", "4a", 0, 0, 0.25]], "relaxed_in": "r²SCAN", "starting_structure": "a guess, made by putting other elements into a known structure and scaling its cell"}, "values": {"filled_shells": {"La 5d": {"electrons_per_atom": 2.2, "centre_eV": -1.98, "lower_mark_eV": -3.9, "upper_mark_eV": -0.2}, "La 4f": {"electrons_per_atom": 0.2, "centre_eV": -1.84, "lower_mark_eV": -3.4, "upper_mark_eV": -0.2}, "Ir 5d": {"electrons_per_atom": 7.9, "centre_eV": -2.73, "lower_mark_eV": -3.5, "upper_mark_eV": -1.9}, "Cu 3d": {"electrons_per_atom": 9.7, "centre_eV": -2.74, "lower_mark_eV": -3.0, "upper_mark_eV": -2.6}}, "states_at_the_fermi_level_per_eV_per_atom": 1.13, "mean_states_per_eV_per_atom_in_ranges_from_the_fermi_level": {"−1.5 to 0 eV": 0.66, "−0.3 to 0 eV": 0.99, "0 to 0.3 eV": 1.04, "0 to 1.5 eV": 1.32}, "shares_at_the_fermi_level_percent": {"La 5d": 68, "La 4f": 7, "Ir 5d": 6, "Cu 3d": 1, "the rest": 18}, "states_at_the_fermi_level_per_eV_per_atom_of_its_element": {"La 5d": 1.23, "La 4f": 0.13, "Ir 5d": 0.28, "Cu 3d": 0.085}}, "ground_state": {"method": "r²SCAN", "program": "our DFT code", "energy_above_hull_meV_per_atom": 63, "magnetic_order": "ferromagnetic"}, "notes_on_the_results": {"notes": ["Within 1.5 eV of the Fermi level the density of states, per eV and atom and averaged over about 0.1 eV, is highest (1.78) at +1.35 eV. Within 1.5 eV of the Fermi level it is lowest (0.15) at the lower end of that range.", "The remaining notes are on the crystal's structure and ground state.", "DFT often gives a metal weak moments that the real one lacks, so this one's may not be real."]}, "run_times": {"this_property": ["Our DFT code, r²SCAN single point with density of states, 2 runs (16 atoms, 10×10×10 k-mesh for the density of states, spin-polarised): 1.9 min (8×8×8 k-mesh) and 2.6 min (5×5×5 k-mesh) on 16 vCPUs."]}}